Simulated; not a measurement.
{"material": "Fm-3m NdSe(100) on I4₁/amd Mg₂NF(001)", "family": "metals on semiconductors and insulators", "design": {"substrate": "Mg2NF", "film": "NdSe", "fit": 1}, "method": "One abrupt interface between two stoichiometric slabs in vacuum, at 0 K, with the film strained to the substrate. Indices are on the axes of each space group's standard setting. Each crystal was relaxed beforehand in r²SCAN+rVV10 in VASP. The learned potential PET-MAD ranked its faces and endings, and with D3 chose the arrangement, and but for magnetic metals and some other magnets set the film's thinning and inner displacements and each slab's far face, which DFT holds as they are. r²SCAN+rVV10 in our DFT code (PAW, 480 eV, dipole correction) relaxed up to 6 Å on each side of the interface, and the same atoms of each slab alone, for up to three pairs of endings. The values are those of the pair with the highest work of separation less the cost of its two cuts, which is the potential's less what the bare slabs gain in DFT. Band edges are those of the unstrained bulk crystals in HSE06, plus any spin–orbit shift from r²SCAN in VASP, lined up by the atoms' potentials in each slab's middle, and followed to the interface along any field there.", "check_against_measurements": {"summary": "The barriers were compared with published measurements on 249 pairs, whatever face was measured and with a pair's two barriers related by its measured gap, and were 0.45 eV off for electrons and 0.53 for holes (root mean square), with the largest misses on wide gaps. Their differences between two substrates under one metal beat predicting none, though for electrons only narrowly without the gaps of over 5 eV, but those between two metals on one substrate didn't: they were 0.44 eV off against 0.38, though 70% of those measured at 0.2 eV or more had the right sign. The works were compared with those of 62 pairs, mostly from liquid drops on ceramics or glass and then raised by 28% (the median by which the solid metals' calculated surface energies exceed their liquids' measured surface tensions), and were 0.76 J/m² too high on average, most of all on nitrides, SiC and diamond, and their differences were worse than predicting none (1.04 against 0.54 J/m²). The dipole is unchecked. Where two metals' barriers were calculated to differ by 0.65 eV or more, the measured difference was typically a third of that, so a ranking of metals is the calculation's, and may not hold in real contacts. The 25 electron barriers that were calculated at 0.6 eV or less, with 1.5 eV or more for holes, were 0.5 eV too low on average. About a fifth of the library was added after this comparison: most of its magnets, ordered alloys and semimetals, every crystal of over 24 atoms, and those with Pr, Nd or a noble gas. Eleven electron barriers with those metals, seven of them Cr's, were then 0.77 eV off, or 0.43 without Cr on BN, which was 2.2 eV too low. Three more were stopped unfinished.", "properties": {"electron barrier": {"bar": "missed, with an error in a change of substrate of 0.63 eV, against a bar of 0.40 and 1.31 for predicting no change", "least_change_taken_as_resolved": "0.65 eV"}, "hole barrier": {"bar": "missed, with an error in a change of substrate of 0.80 eV, against a bar of 0.40 and 1.71 for predicting no change", "least_change_taken_as_resolved": "0.8 eV"}}, "failed": {"a barrier's change between two metals on one substrate": "an error of 0.44 eV, against a bar of 0.40 and 0.38 for predicting no change", "work of separation": "an error in a change of 1.04 J/m², against a bar of 0.45 and 0.54 for predicting no change"}}, "warnings": ["The 4f electrons of Nd are held in the core, as for a trivalent atom, by pslibrary's PAW files with an added f projector that was set by agreement with VASP.", "Nothing tests how far the two crystals would react in time, or whether this interface could be grown. Other faces, endings or oxygen contents can give very different values."], "caution": "Some of these results are doubtful; see the notes after them.", "substrate": {"formula": "Mg2NF", "space_group": "I4_1/amd", "lattice_lengths_A": [4.156, 4.156, 9.986], "face": "(001)", "cells_in_the_ending": 1, "outer_planes_before_relaxing": "Mg, NF at 0.4 Å, Mg at 0.7 Å, Mg at 2.5 Å", "on_the_relaxed_bare_face": "each element's outermost atom lies at a depth of 0.0 Å for Mg, 0.1 Å for F and 0.3 Å for N", "hse06_gap_eV": 3.67, "r2scan_rvv10_gap_without_spin_orbit_coupling_eV": 2.93, "spin_orbit_coupling_included": false, "bare_ionisation_energy_eV": 4.92, "bare_electron_affinity_eV": 1.25}, "film": {"formula": "NdSe", "space_group": "Fm-3m", "lattice_lengths_A": [5.956, 5.956, 5.956], "face": "(100)", "cells_in_the_ending": 1, "outer_planes_before_relaxing": "NdSe, NdSe at 3.0 Å", "on_the_relaxed_bare_face": "each element's outermost atom lies at a depth of 0.0 Å for Se and 0.4 Å for Nd", "note": "The lattice lengths are the unstrained crystal's, and the bare levels the strained film's.", "bare_work_function_eV": 2.69}, "fit": "1 cell of NdSe(100) on 1 of Mg₂NF(001), with [01-1] along [100], in 17.3 Å² and 40 atoms; the film is strained by −1.3% and −1.3% in the plane and +0.4% along its normal", "values": {"electron_barrier_eV": 0.61, "hole_barrier_eV": 3.06, "work_of_separation_J_per_m2": 1.3, "shortest_distance_across_A": 2.67, "interface_dipole_eV": 0.83}, "standard_errors": {}, "definitions": {"electron_barrier_eV": "The substrate's conduction edge less the Fermi level.", "hole_barrier_eV": "The Fermi level less the substrate's valence edge.", "work_of_separation_J_per_m2": "The energy to part the interface into two relaxed slabs, with the film still strained.", "shortest_distance_across_A": "The shortest distance between an atom of the substrate and one of the film.", "interface_dipole_eV": "How far joining raises the film's levels against the substrate's, from where a common vacuum level puts them."}, "search": ["the learned potential PET-MAD, with D3's dispersion, relaxed 32 placings, and has a work of separation of 1.37 J/m² for this one", "Mg₂NF ends, before relaxing and in one cell of its face, in Mg, NF at 0.4 Å, Mg at 0.7 Å, Mg at 2.5 Å", "NdSe ends, before relaxing and in one cell of its face, in NdSe, NdSe at 3.0 Å", "the potential has no spin, and was given La in place of Nd"], "other_endings": [], "bonding": "shortest distance across 2.67 Å (Nd–N, the film's atom first); contacts within 1.17 times their covalent radii and 0.7 Å of both atoms' shortest: Nd–N 5.8 per nm² at 2.67 Å, Nd–Mg 11.6 per nm² at 3.30 Å", "structure": {"cell_A": [[4.156, 0.0, 0.0], [0.0, 4.156, 0.0], [0.0, 0.0, 43.2]], "symbols": "Mg N F Mg Mg N F Mg Mg N F Mg Mg N F Mg Mg N F Mg Mg N F Mg Mg N F Mg Mg N F Mg Nd Se Nd Se Nd Se Nd Se", "substrate_atoms": 32, "positions_from_the_learned_potential_A": [[2.07, 2.08, 6.72], [2.07, 0.0, 7.05], [4.15, 2.08, 6.78], [4.15, 4.15, 7.31], [2.08, 4.16, 9.15], [4.15, 4.16, 9.52], [2.08, 2.08, 9.58], [4.15, 2.08, 9.91], [4.16, 4.16, 11.65], [4.16, 2.08, 12.02], [2.08, 4.16, 12.02], [2.08, 2.08, 12.39], [4.16, 2.08, 14.15], [2.08, 2.08, 14.52], [4.16, 4.16, 14.52], [2.08, 0.0, 14.89], [2.08, 2.08, 16.65], [2.08, 4.16, 17.02], [4.16, 2.08, 17.02], [0.0, 0.0, 17.38], [2.08, 4.16, 19.14], [4.16, 4.16, 19.51], [2.08, 2.08, 19.51], [0.0, 2.08, 19.88], [0.0, 0.0, 21.65], [0.0, 2.08, 21.99], [2.08, 0.0, 22.22], [2.08, 2.08, 22.27], [0.0, 2.08, 24.12], [2.08, 2.08, 24.57], [0.0, 0.0, 23.99], [2.08, 0.0, 24.51], [0.02, 4.16, 36.14], [2.1, 2.08, 36.48], [2.1, 2.07, 33.26], [0.02, 4.15, 33.22], [0.01, 4.15, 30.18], [2.09, 2.08, 30.23], [2.08, 2.08, 27.21], [0.01, 4.16, 27.0]], "relaxed_positions_A": [[2.07, 2.08, 6.72], [2.07, 0.0, 7.05], [4.15, 2.08, 6.78], [4.15, 4.15, 7.31], [2.08, 4.16, 9.15], [4.15, 4.16, 9.52], [2.08, 2.08, 9.58], [4.15, 2.08, 9.91], [4.16, 4.16, 11.65], [4.16, 2.08, 12.02], [2.08, 4.16, 12.02], [2.08, 2.08, 12.39], [4.16, 2.08, 14.15], [2.08, 2.08, 14.52], [4.16, 4.16, 14.52], [2.08, 0.0, 14.89], [2.08, 2.08, 16.65], [2.08, 4.16, 17.02], [4.16, 2.08, 17.02], [0.0, 0.0, 17.38], [2.08, 4.16, 19.14], [4.16, 4.16, 19.51], [2.08, 2.08, 19.51], [0.0, 2.08, 19.88], [0.0, -0.0, 21.69], [0.0, 2.08, 21.98], [2.08, 0.0, 22.15], [2.08, 2.08, 22.33], [0.0, 2.08, 24.14], [2.08, 2.08, 24.55], [0.0, 0.0, 24.01], [2.08, -0.0, 24.66], [0.01, 4.16, 35.99], [2.09, 2.08, 36.32], [2.09, 2.08, 33.11], [0.01, 4.15, 33.07], [0.01, 4.16, 30.12], [2.08, 2.08, 30.16], [2.08, 2.08, 27.23], [0.0, 4.16, 27.04]], "largest_force_eV_per_A": 0.061}, "notes_on_the_results": {"known_limit": "Against measurements of liquid metals on crystals with a gap, this method's works of separation did worse than predicting no change. They are those of ideal, clean faces, and can be many times the measured ones, above all on diamond, SiC and nitrides. Our DFT code often warns that a k-mesh, which is shifted off Γ, lacks the crystal's symmetry. For 107 bulk crystals with that warning, the HSE06 gaps were within 0.1 eV of VASP's. Its effect on the slabs is untested. "}, "run_times": ["structure search with the learned potential PET-MAD and D3 (40 atoms): 99 s on 16 vCPUs (AMD EPYC).", "r²SCAN+rVV10 potentials and edges of a bulk crystal in our DFT code (8 atoms): 4 s on 16 vCPUs (AMD EPYC).", "HSE06 band edges of a bulk crystal in our DFT code (8 atoms): 4 s on 16 vCPUs (AMD EPYC).", "r²SCAN+rVV10 relaxation of a slab in our DFT code (40 atoms): 249 s on 16 vCPUs (Intel Xeon).", "r²SCAN+rVV10 single point of a slab in our DFT code, 3 runs (8 to 40 atoms): 8 to 94 s each on 16 vCPUs (AMD EPYC, Intel Xeon).", "r²SCAN+rVV10 relaxation of a slab in our DFT code, 2 runs (8 to 32 atoms): 32 to 33 s each on 16 vCPUs (Intel Xeon)."]}